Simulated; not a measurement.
{"material": "Pna2₁ CdP₂(110) on P2₁ HfZrO₄(10-2) [ferroelectric hafnia (210)]", "family": "junctions of semiconductors and insulators", "design": {"substrate": "HfZrO4 P2_1", "film": "CdP2", "fit": 1}, "method": "One abrupt interface between two stoichiometric slabs in vacuum, at 0 K, with the film strained to the substrate. Indices are on the axes of each space group's standard setting. Each crystal was relaxed beforehand in r²SCAN+rVV10 in VASP. The learned potential PET-MAD ranked its faces and endings, and with D3 chose the arrangement, and but for magnetic metals and some other magnets set the film's thinning and inner displacements and each slab's far face, which DFT holds as they are. r²SCAN+rVV10 in our DFT code (PAW, 480 eV, dipole correction) relaxed up to 6 Å on each side of the interface, and the same atoms of each slab alone, for up to three pairs of endings. The values are those of the pair with the highest work of separation less the cost of its two cuts, which is the potential's less what the bare slabs gain in DFT. Band edges are those of the unstrained bulk crystals in HSE06, plus any spin–orbit shift from r²SCAN in VASP, lined up by the atoms' potentials in each slab's middle, and followed to the interface along any field there.", "check_against_measurements": {"summary": "The valence offsets were compared with published measurements on 103 pairs, whatever face was measured, and the conduction offsets on 40, many of them derived from measured gaps. They were 0.91 and 0.93 eV off (root mean square). Half of the valence offsets were within 0.38 eV, but 19 missed by over 1 eV, and the worst by 3.9 eV. Sorted afterwards, those with a face that is said to be made neutral by a partly filled plane, or with a warning of a field, did no better than predicting no change, and those with a gap of over 6 eV were about 1.2 eV off. The work and the dipole are unchecked. About a fifth of the library was added after this comparison: most of its magnets, ordered alloys and semimetals, every crystal of over 24 atoms, and those with Pr, Nd or a noble gas.", "properties": {"valence offset": {"bar": "missed, with a mean error in a change of 0.92 eV, against a bar of 0.35 and 1.76 for predicting no change", "least_change_taken_as_resolved": "0.95 eV"}, "conduction offset": {"bar": "missed, with a mean error in a change of 0.70 eV, against a bar of 0.35 and 1.42 for predicting no change", "least_change_taken_as_resolved": "0.95 eV"}}}, "warnings": ["HfZrO₄ is a small ordered cell, which stands for a crystal whose mixed atoms are usually disordered. Its gap and band edges may differ from a random one's by a few tenths of an eV.", "Nothing tests how far the two crystals would react in time, or whether this interface could be grown. Other faces, endings or oxygen contents can give very different values."], "substrate": {"formula": "HfZrO4", "space_group": "P2_1", "lattice_lengths_A": [5.039, 5.06, 5.247], "face": "(10-2)", "cells_in_the_ending": 1, "outer_planes_before_relaxing": "HfO, ZrO at 0.3 Å, O₃ at 0.7 Å, O₂ at 1.1 Å", "on_the_relaxed_bare_face": "each element's outermost atom lies at a depth of 0.0 Å for O, 0.7 Å for Zr and 0.9 Å for Hf", "hse06_gap_eV": 5.72, "r2scan_rvv10_gap_without_spin_orbit_coupling_eV": 4.6, "spin_orbit_coupling_included": true, "bare_ionisation_energy_eV": 7.68, "bare_electron_affinity_eV": 1.96}, "film": {"formula": "CdP2", "space_group": "Pna2_1", "lattice_lengths_A": [9.919, 5.402, 5.17], "face": "(110)", "cells_in_the_ending": 1, "outer_planes_before_relaxing": "Cd, CdP₂ at 1.0 Å, P at 1.3 Å, P at 1.8 Å", "on_the_relaxed_bare_face": "each element's outermost atom lies at a depth of 0.0 Å for P and 0.1 Å for Cd", "note": "The lattice lengths are the unstrained crystal's, and the bare levels the strained film's.", "hse06_gap_eV": 2.12, "r2scan_rvv10_gap_without_spin_orbit_coupling_eV": 1.6, "spin_orbit_coupling_included": true, "bare_ionisation_energy_eV": 5.17, "bare_electron_affinity_eV": 3.05}, "fit": "1 cell of CdP₂(110) on 1 of HfZrO₄(10-2), with [001] along [010], in 57.5 Å² and 144 atoms; the film is strained by +0.6% and −2.1% in the plane and +0.8% along its normal", "values": {"valence_offset_eV": 3.08, "conduction_offset_eV": -0.53, "work_of_separation_J_per_m2": 1.06, "shortest_distance_across_A": 2.21, "interface_dipole_eV": 0.56, "alignment": "straddling (type I), with the lower conduction edge in CdP₂ and the higher valence edge in CdP₂"}, "standard_errors": {}, "definitions": {"valence_offset_eV": "The film's valence edge less the substrate's.", "conduction_offset_eV": "The film's conduction edge less the substrate's.", "work_of_separation_J_per_m2": "The energy to part the interface into two relaxed slabs, with the film still strained.", "shortest_distance_across_A": "The shortest distance between an atom of the substrate and one of the film.", "interface_dipole_eV": "How far joining raises the film's levels against the substrate's, from where a common vacuum level puts them."}, "search": ["the learned potential PET-MAD, with D3's dispersion, relaxed 32 placings, and has a work of separation of 1.20 J/m² for this one", "HfZrO₄ ends, before relaxing and in one cell of its face, in HfO, ZrO at 0.3 Å, O₃ at 0.7 Å, O₂ at 1.1 Å", "CdP₂ ends, before relaxing and in one cell of its face, in Cd, CdP₂ at 1.0 Å, P at 1.3 Å, P at 1.8 Å", "HfZrO₄'s indices are on its ordered cell's axes, and its (10-2) is the (210) face of its parent ferroelectric hafnia"], "other_endings": [], "bonding": "shortest distance across 2.21 Å (Cd–O, the film's atom first); contacts within 1.17 times their covalent radii and 0.7 Å of both atoms' shortest: Cd–O 3.5 per nm² at 2.21–2.28 Å, P–Hf 1.7 per nm² at 2.63 Å, P–Zr 1.7 per nm² at 2.67 Å", "structure": {"cell_A": [[5.06, 0.0, 0.0], [0.0, 11.362, 0.0], [0.0, 0.0, 50.4]], "symbols": "Hf O Zr O O O O O O Zr O Hf Hf O Zr O O O O O O Zr O Hf Hf O Zr O O O O O O Zr O Hf Hf O Zr O O O O O O Zr O Hf Hf O Zr O O O O O O Zr O Hf Hf O Zr O O O O O O Zr O Hf Hf O Zr O O O O O O Zr O Hf Hf O Zr O O O O O O Zr O Hf Cd Cd P P P P P P P P Cd Cd Cd Cd P P P P P P P P Cd Cd Cd Cd P P P P P P P P Cd Cd Cd Cd P P P P P P P P Cd Cd", "substrate_atoms": 96, "positions_from_the_learned_potential_A": [[0.44, 0.66, 7.68], [1.59, 10.68, 6.85], [2.37, 6.41, 7.49], [1.37, 4.87, 6.81], [1.16, 8.02, 7.63], [3.64, 8.15, 7.8], [1.6, 2.28, 7.8], [4.15, 2.33, 7.88], [4.14, 5.68, 8.2], [0.26, 3.96, 8.24], [4.07, 10.92, 8.55], [2.39, 9.62, 8.36], [4.94, 7.5, 9.22], [1.58, 6.12, 9.31], [2.73, 2.02, 9.5], [1.51, 0.15, 9.36], [1.37, 3.62, 9.95], [3.89, 3.71, 10.14], [1.19, 8.99, 10.05], [3.7, 9.06, 10.24], [4.38, 1.26, 10.56], [4.96, 10.68, 10.6], [4.27, 6.4, 10.85], [2.57, 5.19, 10.9], [0.07, 2.92, 11.65], [1.86, 1.8, 11.59], [2.49, 8.79, 11.93], [1.8, 6.89, 11.94], [1.25, 10.52, 12.26], [3.78, 10.61, 12.41], [1.25, 4.48, 12.42], [3.78, 4.56, 12.57], [4.36, 8.2, 12.86], [5.04, 6.28, 12.89], [4.34, 1.87, 13.18], [2.52, 0.74, 13.19], [5.05, 9.88, 13.97], [1.8, 8.74, 13.97], [2.51, 4.34, 14.27], [1.83, 2.42, 14.3], [1.25, 6.05, 14.59], [3.78, 6.14, 14.73], [1.25, 0.01, 14.75], [3.78, 0.09, 14.9], [4.36, 3.73, 15.18], [5.04, 1.81, 15.21], [4.34, 8.77, 15.51], [2.52, 7.63, 15.52], [5.05, 5.41, 16.29], [1.8, 4.27, 16.3], [2.51, 11.23, 16.6], [1.83, 9.31, 16.63], [1.25, 1.58, 16.91], [3.78, 1.67, 17.06], [1.25, 6.9, 17.08], [3.78, 6.98, 17.22], [4.36, 10.62, 17.51], [5.04, 8.7, 17.54], [4.34, 4.3, 17.84], [2.52, 3.16, 17.84], [5.05, 0.94, 18.62], [1.8, 11.16, 18.62], [2.51, 6.76, 18.92], [1.83, 4.84, 18.95], [1.25, 8.47, 19.24], [3.78, 8.56, 19.39], [1.25, 2.43, 19.4], [3.79, 2.54, 19.61], [4.3, 6.14, 19.91], [5.04, 4.25, 19.86], [4.36, 11.26, 20.22], [2.58, 10.1, 20.13], [0.01, 7.84, 20.92], [1.68, 6.6, 20.96], [2.49, 2.32, 21.24], [1.84, 0.42, 21.27], [1.2, 3.94, 21.59], [3.74, 4.08, 21.77], [1.35, 9.31, 21.65], [3.89, 9.43, 21.83], [4.12, 1.54, 22.5], [0.15, 11.04, 22.28], [4.01, 6.97, 22.54], [2.41, 5.56, 22.55], [4.98, 3.38, 23.35], [1.64, 2.16, 23.41], [2.73, 9.08, 23.48], [1.5, 7.38, 23.59], [1.6, 10.71, 23.84], [4.11, 10.7, 24.0], [1.14, 4.88, 24.04], [3.69, 5.0, 24.18], [3.67, 8.12, 25.07], [4.89, 6.65, 24.43], [4.13, 2.49, 24.98], [2.96, 0.91, 24.34], [4.46, 0.94, 43.57], [4.33, 6.83, 43.06], [2.6, 8.71, 43.59], [0.42, 3.16, 43.53], [3.68, 4.44, 43.31], [3.6, 10.29, 42.52], [1.22, 8.04, 41.98], [1.25, 2.73, 41.53], [2.84, 4.22, 41.33], [0.19, 9.74, 41.16], [1.9, 0.31, 41.07], [2.01, 6.41, 40.18], [4.56, 3.24, 39.69], [4.53, 9.46, 38.71], [2.75, 11.34, 38.66], [0.21, 5.49, 38.59], [3.75, 7.07, 38.38], [3.76, 1.69, 37.83], [1.23, 10.65, 37.24], [1.22, 5.26, 36.69], [2.74, 6.84, 36.49], [0.22, 0.99, 36.41], [2.0, 2.87, 36.35], [1.99, 9.08, 35.39], [4.52, 5.85, 34.9], [4.53, 0.69, 33.93], [2.75, 2.58, 33.88], [0.21, 8.09, 33.8], [3.75, 9.67, 33.6], [3.76, 4.29, 33.04], [1.23, 1.88, 32.46], [1.22, 7.86, 31.9], [2.74, 9.44, 31.7], [0.22, 3.59, 31.62], [2.0, 5.47, 31.57], [1.94, 0.33, 30.54], [4.56, 8.57, 30.16], [4.59, 3.17, 29.09], [2.91, 5.14, 29.19], [0.14, 10.71, 28.94], [3.62, 0.9, 28.68], [3.89, 6.9, 28.43], [1.34, 4.54, 27.76], [1.0, 10.49, 26.98], [2.34, 0.82, 26.92], [0.42, 6.34, 27.04], [2.3, 8.3, 27.01], [2.61, 3.87, 25.77]], "relaxed_positions_A": [[0.44, 0.66, 7.68], [1.59, 10.68, 6.85], [2.37, 6.41, 7.49], [1.37, 4.87, 6.81], [1.16, 8.02, 7.63], [3.64, 8.15, 7.8], [1.6, 2.28, 7.8], [4.15, 2.33, 7.88], [4.14, 5.68, 8.2], [0.26, 3.96, 8.24], [4.07, 10.92, 8.55], [2.39, 9.62, 8.36], [4.94, 7.5, 9.22], [1.58, 6.12, 9.31], [2.73, 2.02, 9.5], [1.51, 0.15, 9.36], [1.37, 3.62, 9.95], [3.89, 3.71, 10.14], [1.19, 8.99, 10.05], [3.7, 9.06, 10.24], [4.38, 1.26, 10.56], [4.96, 10.68, 10.6], [4.27, 6.4, 10.85], [2.57, 5.19, 10.9], [0.07, 2.92, 11.65], [1.86, 1.8, 11.59], [2.49, 8.79, 11.93], [1.8, 6.89, 11.94], [1.25, 10.52, 12.26], [3.78, 10.61, 12.41], [1.25, 4.48, 12.42], [3.78, 4.56, 12.57], [4.36, 8.2, 12.86], [5.04, 6.28, 12.89], [4.34, 1.87, 13.18], [2.52, 0.74, 13.19], [5.05, 9.88, 13.97], [1.8, 8.74, 13.97], [2.51, 4.34, 14.27], [1.83, 2.42, 14.3], [1.25, 6.05, 14.59], [3.78, 6.14, 14.73], [1.25, 0.01, 14.75], [3.78, 0.09, 14.9], [4.36, 3.73, 15.18], [5.04, 1.81, 15.21], [4.34, 8.77, 15.51], [2.52, 7.63, 15.52], [5.05, 5.41, 16.29], [1.8, 4.27, 16.3], [2.51, 11.23, 16.6], [1.83, 9.31, 16.63], [1.25, 1.58, 16.91], [3.78, 1.67, 17.06], [1.25, 6.9, 17.08], [3.78, 6.98, 17.22], [4.36, 10.62, 17.51], [5.04, 8.7, 17.54], [4.34, 4.3, 17.84], [2.52, 3.16, 17.84], [5.05, 0.94, 18.62], [1.8, 11.16, 18.62], [2.51, 6.76, 18.92], [1.83, 4.84, 18.95], [1.25, 8.47, 19.24], [3.78, 8.56, 19.39], [1.25, 2.43, 19.4], [3.79, 2.54, 19.6], [4.31, 6.14, 19.88], [5.04, 4.24, 19.88], [4.38, 11.25, 20.2], [2.58, 10.1, 20.15], [0.01, 7.84, 20.94], [1.7, 6.61, 20.95], [2.49, 2.32, 21.26], [1.86, 0.42, 21.25], [1.21, 3.95, 21.58], [3.74, 4.09, 21.76], [1.34, 9.31, 21.65], [3.89, 9.44, 21.83], [4.14, 1.55, 22.46], [0.16, 11.04, 22.29], [4.01, 6.98, 22.54], [2.41, 5.57, 22.57], [4.98, 3.38, 23.36], [1.65, 2.16, 23.36], [2.74, 9.06, 23.5], [1.48, 7.38, 23.57], [1.61, 10.72, 23.83], [4.11, 10.71, 23.99], [1.12, 4.89, 24.02], [3.67, 5.0, 24.19], [3.66, 8.12, 25.06], [4.89, 6.63, 24.46], [4.15, 2.49, 24.96], [2.96, 0.91, 24.36], [4.49, 1.04, 43.62], [4.35, 6.92, 43.11], [2.62, 8.81, 43.64], [0.45, 3.26, 43.58], [3.7, 4.54, 43.36], [3.62, 10.39, 42.57], [1.25, 8.14, 42.03], [1.27, 2.83, 41.58], [2.87, 4.32, 41.38], [0.21, 9.84, 41.21], [1.93, 0.41, 41.12], [2.03, 6.51, 40.24], [4.58, 3.34, 39.74], [4.55, 9.55, 38.76], [2.78, 11.44, 38.72], [0.24, 5.59, 38.64], [3.78, 7.17, 38.43], [3.78, 1.79, 37.88], [1.25, 10.75, 37.3], [1.24, 5.36, 36.74], [2.76, 6.94, 36.54], [0.24, 1.09, 36.46], [2.02, 2.97, 36.4], [2.01, 9.18, 35.45], [4.54, 5.95, 34.95], [4.55, 0.79, 33.98], [2.78, 2.68, 33.93], [0.24, 8.19, 33.85], [3.78, 9.77, 33.65], [3.78, 4.39, 33.1], [1.25, 1.98, 32.51], [1.24, 7.96, 31.96], [2.76, 9.54, 31.76], [0.24, 3.69, 31.67], [2.02, 5.57, 31.62], [1.94, 0.41, 30.58], [4.58, 8.66, 30.22], [4.6, 3.26, 29.19], [2.92, 5.23, 29.22], [0.14, 10.8, 28.97], [3.64, 0.99, 28.7], [3.91, 6.99, 28.47], [1.35, 4.61, 27.8], [0.99, 10.57, 26.99], [2.37, 0.88, 26.92], [0.42, 6.4, 27.06], [2.31, 8.41, 27.1], [2.68, 3.84, 25.89]], "largest_force_eV_per_A": 0.032}, "run_times": ["structure search with the learned potential PET-MAD and D3 (144 atoms): 411 s on 16 vCPUs (AMD EPYC).", "r²SCAN+rVV10 potentials and edges of a bulk crystal in our DFT code, 2 runs (12 atoms): 7 to 9 s each on 16 vCPUs (AMD EPYC).", "HSE06 band edges of a bulk crystal in our DFT code, 2 runs (12 atoms): 13 to 15 s each on 16 vCPUs (AMD EPYC, Intel Xeon).", "r²SCAN+rVV10 relaxation of a slab in our DFT code, 3 runs (48 to 144 atoms): 37 to 605 s each on 16 vCPUs (AMD EPYC, Intel Xeon).", "r²SCAN+rVV10 single point of a slab in our DFT code, 3 runs (48 to 144 atoms): 27 to 365 s each on 16 vCPUs (Intel Xeon)."]}